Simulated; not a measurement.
{"series": "Thermal ALD from Ir(EtCp)(cod) and O3 and then H2", "what_changes": "the film or its face", "about": "These values are gathered from the members' own records, and the series may have further members that aren't given here. A pair of members is compared in the methods that have both. The methods disagree on it if two put it in opposite orders, each by more than any stated margin, and it's otherwise too close to tell if one is within that margin. Signs are counted likewise. A percentage is null where the mean size is within the margin. Agreement between methods doesn't show that they're right.", "quantities": [{"quantity": "the lowest temperature at which the film grows, limited or not, in K", "methods_and_checks": ["Our own mean-field simulations of thermal ALD on one face of the film, every 25 °C from 50 to 650 °C, with rate constants from plane-wave DFT: rev-vdW-DF2's structures and vibrations, and each functional's single points. Doses are 10 Pa of the precursor for 2 s and 100 Pa of each co-reactant for 10 s. optB88-vdW is close kin to rev-vdW-DF2, and RPBE has no dispersion, which can give a molecule a false barrier to landing. The model has only the film's own surface and buries free carbon only where a quantity says so, so it can miss the decomposition that ends a real window. It assumes that by-products never return, so that an uphill cycle can run, that a dose of Si or B limits itself, and that just one layer of a compound film can react in a cycle, and mixes freely. It also assumes that H and a co-reactant's own species don't crowd the precursor's, though in DFT's layers they do. Many windows rest on that, so a note gives rev-vdW-DF2's value with shared crowding where it differs. Each cycle has its own list of steps, whose choice can change a carbon-bearing precursor's growth hundreds of times, and decide whether there is any. A full layer can jam, since a step's products need their whole size in it, which can give a false lack of growth. Growth can be very sensitive to those sizes: making one residue 7% smaller cut one cycle's a hundredfold, and giving fragments that differ only in H their own sizes, in place of one, moved some onsets by over 200 K, in several functionals alike. Growth counts as the film's where it's near its composition, the precursor doesn't go on depositing with its residues, and no one foreign solid stays favoured, with over one atom a nm² of its foreign elements on the face, through all the doses (in unlimited growth, the precursor's) of the last cycle, or of most of the last ones where they swing. One usually is after some dose, so a real film may be impure. Growth doesn't count as self-limited where a longer dose of the precursor, or of a co-reactant with Al or Zn, was found to raise the deposit steeply, to several layers. All four functionals put every checked deposition from a halide, a carbonyl or RuO4 too far uphill, by about half of its enthalpy's mean size, so a lack of growth, or etching, may be false even where they agree. This model missed our pass mark against published processes (70% of each outcome right, and temperatures within 50 K, better than guessing their median and 75% in order). So did an earlier version, whose cases guided its changes. It ran at its own doses, on flat faces, and is fitted to no case, but wasn't built blind to any. Growth counted, self-limited or not, at any temperature that the paper tried, unless one foreign solid stayed favoured. The figures are rev-vdW-DF2's. Its new cases are too few for a pass. Of 6 processes that grew the metal, it grew it in 3, but all of those are just old cases with one more dose. In 6 that grew an oxide or a nitride, it grew no metal, but nothing else either. For 7 precursors, its temperatures of decomposition were a mean 219 K from the published ones (42% of the absolute temperature; +162 K with its sign), or 120 K (23%; +40 K) if their carbon can become graphite, against 85 K for guessing their median. Many of the published ones are only upper bounds, and one is disputed. On the old cases, which are no test of the changes, it grew the metal in 19 of the 24 that did (RPBE in 4, and rev-vdW-DF2 in 2 if every adsorbate crowds every other), and wrongly in 3 of the 11 that didn't. It was off by 78 K (16%; +58 K) in 18 lowest reported temperatures of growth, against 47 K for guessing, and by 267 K (50%; +255 K) in 8 of decomposition, or 126 K (24%; +37 K) with graphite, against 86 K. Temperatures outside 50 to 650 °C count as those ends, and without graphite 9 of the 15 precursors didn't decompose below 650 °C. Most of the processes that grew the metal burn the ligands of Ru, Rh or Ir, and none confirms the model's growth from a chloride, or of a silicide or an aluminide. The model also missed our pass mark on published processes for Co, Cu, Ni, Pt, W and four nitrides, with no silicide or aluminide among them. They were listed beforehand, but the model was then changed after runs on closely related cycles, and a few weren't calculated. In rev-vdW-DF2 it grew the metal in 13 of 15 that did (7 if every adsorbate crowds every other, and 4 in RPBE), though two of those were only a Cu precursor's own decomposition. The count stayed at 13 until more of nitrogen's steps were added, which made it 14, but that came after these results had been seen, so the gain is no test. It grew the metal in just 2 of 12 more that had been set aside as poorer tests. It grew a conducting nitride in 2 of 10 that did, and only from 450 °C. Of 28 that gave an oxide, another nitride or nothing, it wrongly grew the conductor in 11 (4 with that crowding), and nothing in 14. With O₂ or O₃ as the only co-reactant, all 12 processes of Co, Cu, Ni and W really gave oxides, but it gave the metal in 7. It was off by a mean 122 K (23% of the absolute temperature; +89 K with its sign) in 11 lowest reported temperatures of growth, most of all on the nitrides, against 79 K for guessing their median. In 11 temperatures of decomposition, many only bounds and none on Cu or Ni, it was off by 264 K (51%; +264 K), or 135 K (26%; +84 K) with graphite, against 66 K. Those figures count as 650 °C the 2 that didn't grow below that, and the 7 that didn't decompose (1 with graphite)."], "members": [{"member": "Ir(100)", "note": "None up to 923 K in RPBE. With shared crowding, 523 K. At 275 °C rev-vdW-DF2 favours solid C after Ir(EtCp)(cod), by 0.84 eV an atom; and IrO2 after O3, by 0.45 eV an atom. The model keeps such atoms on top, for another dose to remove, so a real film may be less pure, or that solid. The precursor's carbon has no sink in the model's main runs, so any that stays shuts the face, and limits the growth by assumption. A lack of deposition by the precursor alone, or a window's upper end, is therefore no sign that it's stable. In the other limit, if its carbon can also become graphite with no barrier, which may be too easy, the precursor alone first goes on depositing at 325 °C in rev-vdW-DF2. Only bare C atoms and chains become graphite, so any other fragments can jam the face, and delay that by over 100 K. IrO2 or IrO3 leaves as fast as its vapour pressure in the model allows at 325 to 650 °C in rev-vdW-DF2; 500 to 650 °C in r²SCAN+rVV10; 350 to 650 °C in optB88-vdW. That rate is an upper bound, and the pressure can be several powers of ten off, so any etching, onset or end of growth there is unsure. Up to 400 °C the film is etched as IrO3 in only some functionals (375 to 400 °C in rev-vdW-DF2; 400 °C in optB88-vdW; 50 to 400 °C in RPBE), so that may be their error. At 50 °C that gas's vapour pressure is about 1e-21 Pa in rev-vdW-DF2, 1e-30 Pa in r²SCAN+rVV10, 1e-22 Pa in optB88-vdW and 1e2 Pa in RPBE.", "rev-vdW-DF2": 473.0, "r²SCAN+rVV10": 523.0, "optB88-vdW": 498.0}, {"member": "Ir(111)", "note": "None up to 923 K in RPBE. With shared crowding, none. At 350 °C rev-vdW-DF2 favours solid C after Ir(EtCp)(cod), by 0.72 eV an atom; and IrO2 after O3, by 0.95 eV an atom. The model keeps such atoms on top, for another dose to remove, so a real film may be less pure, or that solid. The precursor's carbon has no sink in the model's main runs, so any that stays shuts the face, and limits the growth by assumption. A lack of deposition by the precursor alone, or a window's upper end, is therefore no sign that it's stable. In the other limit, if its carbon can also become graphite with no barrier, which may be too easy, the precursor alone first goes on depositing at 350 °C in rev-vdW-DF2. Only bare C atoms and chains become graphite, so any other fragments can jam the face, and delay that by over 100 K. IrO2 or IrO3 leaves as fast as its vapour pressure in the model allows at 325 to 350 and 425 to 650 °C in rev-vdW-DF2; 500 to 650 °C in r²SCAN+rVV10; 350 to 650 °C in optB88-vdW. That rate is an upper bound, and the pressure can be several powers of ten off, so any etching, onset or end of growth there is unsure. At 275 °C in rev-vdW-DF2 the cycles don't settle, but swing, and their mean is given. Such swings need the model's uniform layer, and may not be real. Up to 400 °C the film is etched as IrO3 in only some functionals (400 °C in rev-vdW-DF2; 400 °C in optB88-vdW; 50 to 400 °C in RPBE), so that may be their error. At 50 °C that gas's vapour pressure is about 1e-21 Pa in rev-vdW-DF2, 1e-30 Pa in r²SCAN+rVV10, 1e-22 Pa in optB88-vdW and 1e2 Pa in RPBE.", "rev-vdW-DF2": 573.0, "r²SCAN+rVV10": 598.0, "optB88-vdW": 548.0}, {"member": "Ir(211)", "note": "None up to 923 K in RPBE. With shared crowding, none. At 350 °C rev-vdW-DF2 favours solid C after Ir(EtCp)(cod), by 0.72 eV an atom; and IrO2 after O3, by 0.96 eV an atom. The model keeps such atoms on top, for another dose to remove, so a real film may be less pure, or that solid. In the model all sites are alike, and each fragment and top has the best place that was found, so on this face every site can act as the step's edge, and the terraces have no paths of their own. As the precursor lands, a ligand already lets go of much of its hold on the metal, so its binding includes that, and its first barriers aren't those of the whole molecule. Whether a search finds such a form is partly chance, and can make similar precursors' binding differ by over 2 eV. The precursor's carbon has no sink in the model's main runs, so any that stays shuts the face, and limits the growth by assumption. A lack of deposition by the precursor alone, or a window's upper end, is therefore no sign that it's stable. In the other limit, if its carbon can also become graphite with no barrier, which may be too easy, the precursor alone first goes on depositing at 375 °C in rev-vdW-DF2. Only bare C atoms and chains become graphite, so any other fragments can jam the face, and delay that by over 100 K. IrO2 or IrO3 leaves as fast as its vapour pressure in the model allows at 325 and 400 to 650 °C in rev-vdW-DF2; 500 to 650 °C in r²SCAN+rVV10; 325 to 650 °C in optB88-vdW; 75 °C in RPBE. That rate is an upper bound, and the pressure can be several powers of ten off, so any etching, onset or end of growth there is unsure. At 325 °C in r²SCAN+rVV10; 350 °C in optB88-vdW the cycles don't settle, but swing, and their mean is given. Such swings need the model's uniform layer, and may not be real. Up to 400 °C the film is etched as IrO3 in only some functionals (400 °C in rev-vdW-DF2; 400 °C in optB88-vdW; 50 to 400 °C in RPBE), so that may be their error. At 50 °C that gas's vapour pressure is about 1e-21 Pa in rev-vdW-DF2, 1e-30 Pa in r²SCAN+rVV10, 1e-22 Pa in optB88-vdW and 1e2 Pa in RPBE.", "rev-vdW-DF2": 598.0, "r²SCAN+rVV10": 623.0, "optB88-vdW": 623.0}], "agreement": {"margin": 25.0, "all methods": {"on_each_member's_sign": {"agree": 3, "disagree": 0}, "on_each_pair's_order": {"agree": 2, "disagree": 0, "too_close_to_tell": 1}}, "r²SCAN+rVV10 against rev-vdW-DF2": {"on_each_member's_sign": {"agree": 3, "disagree": 0}, "on_each_pair's_order": {"agree": 2, "disagree": 0, "too_close_to_tell": 1}, "mean_difference": 33.3, "mean_absolute_difference_as_percent_of_the_mean_size": 6.1, "mean_absolute_difference_in_changes_between_members_as_percent_of_their_mean_size": 20.0}, "optB88-vdW against rev-vdW-DF2": {"on_each_member's_sign": {"agree": 3, "disagree": 0}, "on_each_pair's_order": {"agree": 2, "disagree": 0, "too_close_to_tell": 1}, "mean_difference": 8.33, "mean_absolute_difference_as_percent_of_the_mean_size": 4.6, "mean_absolute_difference_in_changes_between_members_as_percent_of_their_mean_size": 40.0}}}, {"quantity": "the lowest temperature at which one dose of the precursor by itself leaves a C atom a nm² in broken ligands, in K", "methods_and_checks": ["Our own mean-field simulations of thermal ALD on one face of the film, every 25 °C from 50 to 650 °C, with rate constants from plane-wave DFT: rev-vdW-DF2's structures and vibrations, and each functional's single points. Doses are 10 Pa of the precursor for 2 s and 100 Pa of each co-reactant for 10 s. optB88-vdW is close kin to rev-vdW-DF2, and RPBE has no dispersion, which can give a molecule a false barrier to landing. The model has only the film's own surface and buries free carbon only where a quantity says so, so it can miss the decomposition that ends a real window. It assumes that by-products never return, so that an uphill cycle can run, that a dose of Si or B limits itself, and that just one layer of a compound film can react in a cycle, and mixes freely. It also assumes that H and a co-reactant's own species don't crowd the precursor's, though in DFT's layers they do. Many windows rest on that, so a note gives rev-vdW-DF2's value with shared crowding where it differs. Each cycle has its own list of steps, whose choice can change a carbon-bearing precursor's growth hundreds of times, and decide whether there is any. A full layer can jam, since a step's products need their whole size in it, which can give a false lack of growth. Growth can be very sensitive to those sizes: making one residue 7% smaller cut one cycle's a hundredfold, and giving fragments that differ only in H their own sizes, in place of one, moved some onsets by over 200 K, in several functionals alike. Growth counts as the film's where it's near its composition, the precursor doesn't go on depositing with its residues, and no one foreign solid stays favoured, with over one atom a nm² of its foreign elements on the face, through all the doses (in unlimited growth, the precursor's) of the last cycle, or of most of the last ones where they swing. One usually is after some dose, so a real film may be impure. Growth doesn't count as self-limited where a longer dose of the precursor, or of a co-reactant with Al or Zn, was found to raise the deposit steeply, to several layers. All four functionals put every checked deposition from a halide, a carbonyl or RuO4 too far uphill, by about half of its enthalpy's mean size, so a lack of growth, or etching, may be false even where they agree. This model missed our pass mark against published processes (70% of each outcome right, and temperatures within 50 K, better than guessing their median and 75% in order). So did an earlier version, whose cases guided its changes. It ran at its own doses, on flat faces, and is fitted to no case, but wasn't built blind to any. Growth counted, self-limited or not, at any temperature that the paper tried, unless one foreign solid stayed favoured. The figures are rev-vdW-DF2's. Its new cases are too few for a pass. Of 6 processes that grew the metal, it grew it in 3, but all of those are just old cases with one more dose. In 6 that grew an oxide or a nitride, it grew no metal, but nothing else either. For 7 precursors, its temperatures of decomposition were a mean 219 K from the published ones (42% of the absolute temperature; +162 K with its sign), or 120 K (23%; +40 K) if their carbon can become graphite, against 85 K for guessing their median. Many of the published ones are only upper bounds, and one is disputed. On the old cases, which are no test of the changes, it grew the metal in 19 of the 24 that did (RPBE in 4, and rev-vdW-DF2 in 2 if every adsorbate crowds every other), and wrongly in 3 of the 11 that didn't. It was off by 78 K (16%; +58 K) in 18 lowest reported temperatures of growth, against 47 K for guessing, and by 267 K (50%; +255 K) in 8 of decomposition, or 126 K (24%; +37 K) with graphite, against 86 K. Temperatures outside 50 to 650 °C count as those ends, and without graphite 9 of the 15 precursors didn't decompose below 650 °C. Most of the processes that grew the metal burn the ligands of Ru, Rh or Ir, and none confirms the model's growth from a chloride, or of a silicide or an aluminide. The model also missed our pass mark on published processes for Co, Cu, Ni, Pt, W and four nitrides, with no silicide or aluminide among them. They were listed beforehand, but the model was then changed after runs on closely related cycles, and a few weren't calculated. In rev-vdW-DF2 it grew the metal in 13 of 15 that did (7 if every adsorbate crowds every other, and 4 in RPBE), though two of those were only a Cu precursor's own decomposition. The count stayed at 13 until more of nitrogen's steps were added, which made it 14, but that came after these results had been seen, so the gain is no test. It grew the metal in just 2 of 12 more that had been set aside as poorer tests. It grew a conducting nitride in 2 of 10 that did, and only from 450 °C. Of 28 that gave an oxide, another nitride or nothing, it wrongly grew the conductor in 11 (4 with that crowding), and nothing in 14. With O₂ or O₃ as the only co-reactant, all 12 processes of Co, Cu, Ni and W really gave oxides, but it gave the metal in 7. It was off by a mean 122 K (23% of the absolute temperature; +89 K with its sign) in 11 lowest reported temperatures of growth, most of all on the nitrides, against 79 K for guessing their median. In 11 temperatures of decomposition, many only bounds and none on Cu or Ni, it was off by 264 K (51%; +264 K), or 135 K (26%; +84 K) with graphite, against 66 K. Those figures count as 650 °C the 2 that didn't grow below that, and the 7 that didn't decompose (1 with graphite)."], "members": [{"member": "Ir(100)", "note": "None up to 923 K in RPBE. Perhaps lower in rev-vdW-DF2, r²SCAN+rVV10 and optB88-vdW. The precursor's carbon has no sink in the model's main runs, so any that stays shuts the face, and limits the growth by assumption. A lack of deposition by the precursor alone, or a window's upper end, is therefore no sign that it's stable. In the other limit, if its carbon can also become graphite with no barrier, which may be too easy, the precursor alone first goes on depositing at 325 °C in rev-vdW-DF2. Only bare C atoms and chains become graphite, so any other fragments can jam the face, and delay that by over 100 K.", "rev-vdW-DF2": 323.0, "r²SCAN+rVV10": 323.0, "optB88-vdW": 323.0}, {"member": "Ir(111)", "note": "None up to 923 K in RPBE. Perhaps lower in rev-vdW-DF2, r²SCAN+rVV10 and optB88-vdW. The precursor's carbon has no sink in the model's main runs, so any that stays shuts the face, and limits the growth by assumption. A lack of deposition by the precursor alone, or a window's upper end, is therefore no sign that it's stable. In the other limit, if its carbon can also become graphite with no barrier, which may be too easy, the precursor alone first goes on depositing at 350 °C in rev-vdW-DF2. Only bare C atoms and chains become graphite, so any other fragments can jam the face, and delay that by over 100 K.", "rev-vdW-DF2": 323.0, "r²SCAN+rVV10": 323.0, "optB88-vdW": 323.0}, {"member": "Ir(211)", "note": "Perhaps lower in rev-vdW-DF2, r²SCAN+rVV10, optB88-vdW and RPBE. In the model all sites are alike, and each fragment and top has the best place that was found, so on this face every site can act as the step's edge, and the terraces have no paths of their own. As the precursor lands, a ligand already lets go of much of its hold on the metal, so its binding includes that, and its first barriers aren't those of the whole molecule. Whether a search finds such a form is partly chance, and can make similar precursors' binding differ by over 2 eV. The precursor's carbon has no sink in the model's main runs, so any that stays shuts the face, and limits the growth by assumption. A lack of deposition by the precursor alone, or a window's upper end, is therefore no sign that it's stable. In the other limit, if its carbon can also become graphite with no barrier, which may be too easy, the precursor alone first goes on depositing at 375 °C in rev-vdW-DF2. Only bare C atoms and chains become graphite, so any other fragments can jam the face, and delay that by over 100 K.", "rev-vdW-DF2": 323.0, "r²SCAN+rVV10": 323.0, "optB88-vdW": 323.0, "RPBE": 323.0}], "agreement": {"margin": 25.0, "all methods but RPBE": {"on_each_member's_sign": {"agree": 3, "disagree": 0}, "on_each_pair's_order": {"agree": 0, "disagree": 0, "too_close_to_tell": 3}}, "all methods": {"on_each_member's_sign": {"agree": 3, "disagree": 0}, "on_each_pair's_order": {"agree": 0, "disagree": 0, "too_close_to_tell": 3}}, "r²SCAN+rVV10 against rev-vdW-DF2": {"on_each_member's_sign": {"agree": 3, "disagree": 0}, "on_each_pair's_order": {"agree": 0, "disagree": 0, "too_close_to_tell": 3}, "mean_difference": 0.0, "mean_absolute_difference_as_percent_of_the_mean_size": 0.0, "mean_absolute_difference_in_changes_between_members_as_percent_of_their_mean_size": null}, "optB88-vdW against rev-vdW-DF2": {"on_each_member's_sign": {"agree": 3, "disagree": 0}, "on_each_pair's_order": {"agree": 0, "disagree": 0, "too_close_to_tell": 3}, "mean_difference": 0.0, "mean_absolute_difference_as_percent_of_the_mean_size": 0.0, "mean_absolute_difference_in_changes_between_members_as_percent_of_their_mean_size": null}}}, {"quantity": "the lowest temperature at which the precursor by itself goes on depositing if its carbon can also become graphite with no barrier, in K", "methods_and_checks": ["Our own mean-field simulations of thermal ALD on one face of the film, every 25 °C from 50 to 650 °C, with rate constants from plane-wave DFT: rev-vdW-DF2's structures and vibrations, and each functional's single points. Doses are 10 Pa of the precursor for 2 s and 100 Pa of each co-reactant for 10 s. optB88-vdW is close kin to rev-vdW-DF2, and RPBE has no dispersion, which can give a molecule a false barrier to landing. The model has only the film's own surface and buries free carbon only where a quantity says so, so it can miss the decomposition that ends a real window. It assumes that by-products never return, so that an uphill cycle can run, that a dose of Si or B limits itself, and that just one layer of a compound film can react in a cycle, and mixes freely. It also assumes that H and a co-reactant's own species don't crowd the precursor's, though in DFT's layers they do. Many windows rest on that, so a note gives rev-vdW-DF2's value with shared crowding where it differs. Each cycle has its own list of steps, whose choice can change a carbon-bearing precursor's growth hundreds of times, and decide whether there is any. A full layer can jam, since a step's products need their whole size in it, which can give a false lack of growth. Growth can be very sensitive to those sizes: making one residue 7% smaller cut one cycle's a hundredfold, and giving fragments that differ only in H their own sizes, in place of one, moved some onsets by over 200 K, in several functionals alike. Growth counts as the film's where it's near its composition, the precursor doesn't go on depositing with its residues, and no one foreign solid stays favoured, with over one atom a nm² of its foreign elements on the face, through all the doses (in unlimited growth, the precursor's) of the last cycle, or of most of the last ones where they swing. One usually is after some dose, so a real film may be impure. Growth doesn't count as self-limited where a longer dose of the precursor, or of a co-reactant with Al or Zn, was found to raise the deposit steeply, to several layers. All four functionals put every checked deposition from a halide, a carbonyl or RuO4 too far uphill, by about half of its enthalpy's mean size, so a lack of growth, or etching, may be false even where they agree. This model missed our pass mark against published processes (70% of each outcome right, and temperatures within 50 K, better than guessing their median and 75% in order). So did an earlier version, whose cases guided its changes. It ran at its own doses, on flat faces, and is fitted to no case, but wasn't built blind to any. Growth counted, self-limited or not, at any temperature that the paper tried, unless one foreign solid stayed favoured. The figures are rev-vdW-DF2's. Its new cases are too few for a pass. Of 6 processes that grew the metal, it grew it in 3, but all of those are just old cases with one more dose. In 6 that grew an oxide or a nitride, it grew no metal, but nothing else either. For 7 precursors, its temperatures of decomposition were a mean 219 K from the published ones (42% of the absolute temperature; +162 K with its sign), or 120 K (23%; +40 K) if their carbon can become graphite, against 85 K for guessing their median. Many of the published ones are only upper bounds, and one is disputed. On the old cases, which are no test of the changes, it grew the metal in 19 of the 24 that did (RPBE in 4, and rev-vdW-DF2 in 2 if every adsorbate crowds every other), and wrongly in 3 of the 11 that didn't. It was off by 78 K (16%; +58 K) in 18 lowest reported temperatures of growth, against 47 K for guessing, and by 267 K (50%; +255 K) in 8 of decomposition, or 126 K (24%; +37 K) with graphite, against 86 K. Temperatures outside 50 to 650 °C count as those ends, and without graphite 9 of the 15 precursors didn't decompose below 650 °C. Most of the processes that grew the metal burn the ligands of Ru, Rh or Ir, and none confirms the model's growth from a chloride, or of a silicide or an aluminide. The model also missed our pass mark on published processes for Co, Cu, Ni, Pt, W and four nitrides, with no silicide or aluminide among them. They were listed beforehand, but the model was then changed after runs on closely related cycles, and a few weren't calculated. In rev-vdW-DF2 it grew the metal in 13 of 15 that did (7 if every adsorbate crowds every other, and 4 in RPBE), though two of those were only a Cu precursor's own decomposition. The count stayed at 13 until more of nitrogen's steps were added, which made it 14, but that came after these results had been seen, so the gain is no test. It grew the metal in just 2 of 12 more that had been set aside as poorer tests. It grew a conducting nitride in 2 of 10 that did, and only from 450 °C. Of 28 that gave an oxide, another nitride or nothing, it wrongly grew the conductor in 11 (4 with that crowding), and nothing in 14. With O₂ or O₃ as the only co-reactant, all 12 processes of Co, Cu, Ni and W really gave oxides, but it gave the metal in 7. It was off by a mean 122 K (23% of the absolute temperature; +89 K with its sign) in 11 lowest reported temperatures of growth, most of all on the nitrides, against 79 K for guessing their median. In 11 temperatures of decomposition, many only bounds and none on Cu or Ni, it was off by 264 K (51%; +264 K), or 135 K (26%; +84 K) with graphite, against 66 K. Those figures count as 650 °C the 2 that didn't grow below that, and the 7 that didn't decompose (1 with graphite)."], "members": [{"member": "Ir(100)", "note": "No temperature can be given in RPBE. With shared crowding, 573 K. The precursor's carbon has no sink in the model's main runs, so any that stays shuts the face, and limits the growth by assumption. A lack of deposition by the precursor alone, or a window's upper end, is therefore no sign that it's stable. In the other limit, if its carbon can also become graphite with no barrier, which may be too easy, the precursor alone first goes on depositing at 325 °C in rev-vdW-DF2. Only bare C atoms and chains become graphite, so any other fragments can jam the face, and delay that by over 100 K.", "rev-vdW-DF2": 598.0, "r²SCAN+rVV10": 623.0, "optB88-vdW": 598.0}, {"member": "Ir(111)", "note": "No temperature can be given in RPBE. The precursor's carbon has no sink in the model's main runs, so any that stays shuts the face, and limits the growth by assumption. A lack of deposition by the precursor alone, or a window's upper end, is therefore no sign that it's stable. In the other limit, if its carbon can also become graphite with no barrier, which may be too easy, the precursor alone first goes on depositing at 350 °C in rev-vdW-DF2. Only bare C atoms and chains become graphite, so any other fragments can jam the face, and delay that by over 100 K.", "rev-vdW-DF2": 623.0, "r²SCAN+rVV10": 698.0, "optB88-vdW": 623.0}, {"member": "Ir(211)", "note": "In the model all sites are alike, and each fragment and top has the best place that was found, so on this face every site can act as the step's edge, and the terraces have no paths of their own. As the precursor lands, a ligand already lets go of much of its hold on the metal, so its binding includes that, and its first barriers aren't those of the whole molecule. Whether a search finds such a form is partly chance, and can make similar precursors' binding differ by over 2 eV. The precursor's carbon has no sink in the model's main runs, so any that stays shuts the face, and limits the growth by assumption. A lack of deposition by the precursor alone, or a window's upper end, is therefore no sign that it's stable. In the other limit, if its carbon can also become graphite with no barrier, which may be too easy, the precursor alone first goes on depositing at 375 °C in rev-vdW-DF2. Only bare C atoms and chains become graphite, so any other fragments can jam the face, and delay that by over 100 K.", "rev-vdW-DF2": 648.0, "r²SCAN+rVV10": 673.0, "optB88-vdW": 673.0, "RPBE": 673.0}], "agreement": {"margin": 25.0, "all methods but RPBE": {"on_each_member's_sign": {"agree": 3, "disagree": 0}, "on_each_pair's_order": {"agree": 1, "disagree": 0, "too_close_to_tell": 2}}, "all methods": {"on_each_member's_sign": {"agree": 3, "disagree": 0}, "on_each_pair's_order": {"agree": 1, "disagree": 0, "too_close_to_tell": 2}}, "r²SCAN+rVV10 against rev-vdW-DF2": {"on_each_member's_sign": {"agree": 3, "disagree": 0}, "on_each_pair's_order": {"agree": 1, "disagree": 0, "too_close_to_tell": 2}, "mean_difference": 41.7, "mean_absolute_difference_as_percent_of_the_mean_size": 6.7, "mean_absolute_difference_in_changes_between_members_as_percent_of_their_mean_size": 100.0}, "optB88-vdW against rev-vdW-DF2": {"on_each_member's_sign": {"agree": 3, "disagree": 0}, "on_each_pair's_order": {"agree": 1, "disagree": 0, "too_close_to_tell": 2}, "mean_difference": 8.33, "mean_absolute_difference_as_percent_of_the_mean_size": 1.3, "mean_absolute_difference_in_changes_between_members_as_percent_of_their_mean_size": 50.0}}}, {"quantity": "the width of the film's window of self-limited growth up to 400 °C, in K (25 for each temperature in it)", "methods_and_checks": ["Our own mean-field simulations of thermal ALD on one face of the film, every 25 °C from 50 to 650 °C, with rate constants from plane-wave DFT: rev-vdW-DF2's structures and vibrations, and each functional's single points. Doses are 10 Pa of the precursor for 2 s and 100 Pa of each co-reactant for 10 s. optB88-vdW is close kin to rev-vdW-DF2, and RPBE has no dispersion, which can give a molecule a false barrier to landing. The model has only the film's own surface and buries free carbon only where a quantity says so, so it can miss the decomposition that ends a real window. It assumes that by-products never return, so that an uphill cycle can run, that a dose of Si or B limits itself, and that just one layer of a compound film can react in a cycle, and mixes freely. It also assumes that H and a co-reactant's own species don't crowd the precursor's, though in DFT's layers they do. Many windows rest on that, so a note gives rev-vdW-DF2's value with shared crowding where it differs. Each cycle has its own list of steps, whose choice can change a carbon-bearing precursor's growth hundreds of times, and decide whether there is any. A full layer can jam, since a step's products need their whole size in it, which can give a false lack of growth. Growth can be very sensitive to those sizes: making one residue 7% smaller cut one cycle's a hundredfold, and giving fragments that differ only in H their own sizes, in place of one, moved some onsets by over 200 K, in several functionals alike. Growth counts as the film's where it's near its composition, the precursor doesn't go on depositing with its residues, and no one foreign solid stays favoured, with over one atom a nm² of its foreign elements on the face, through all the doses (in unlimited growth, the precursor's) of the last cycle, or of most of the last ones where they swing. One usually is after some dose, so a real film may be impure. Growth doesn't count as self-limited where a longer dose of the precursor, or of a co-reactant with Al or Zn, was found to raise the deposit steeply, to several layers. All four functionals put every checked deposition from a halide, a carbonyl or RuO4 too far uphill, by about half of its enthalpy's mean size, so a lack of growth, or etching, may be false even where they agree. This model missed our pass mark against published processes (70% of each outcome right, and temperatures within 50 K, better than guessing their median and 75% in order). So did an earlier version, whose cases guided its changes. It ran at its own doses, on flat faces, and is fitted to no case, but wasn't built blind to any. Growth counted, self-limited or not, at any temperature that the paper tried, unless one foreign solid stayed favoured. The figures are rev-vdW-DF2's. Its new cases are too few for a pass. Of 6 processes that grew the metal, it grew it in 3, but all of those are just old cases with one more dose. In 6 that grew an oxide or a nitride, it grew no metal, but nothing else either. For 7 precursors, its temperatures of decomposition were a mean 219 K from the published ones (42% of the absolute temperature; +162 K with its sign), or 120 K (23%; +40 K) if their carbon can become graphite, against 85 K for guessing their median. Many of the published ones are only upper bounds, and one is disputed. On the old cases, which are no test of the changes, it grew the metal in 19 of the 24 that did (RPBE in 4, and rev-vdW-DF2 in 2 if every adsorbate crowds every other), and wrongly in 3 of the 11 that didn't. It was off by 78 K (16%; +58 K) in 18 lowest reported temperatures of growth, against 47 K for guessing, and by 267 K (50%; +255 K) in 8 of decomposition, or 126 K (24%; +37 K) with graphite, against 86 K. Temperatures outside 50 to 650 °C count as those ends, and without graphite 9 of the 15 precursors didn't decompose below 650 °C. Most of the processes that grew the metal burn the ligands of Ru, Rh or Ir, and none confirms the model's growth from a chloride, or of a silicide or an aluminide. The model also missed our pass mark on published processes for Co, Cu, Ni, Pt, W and four nitrides, with no silicide or aluminide among them. They were listed beforehand, but the model was then changed after runs on closely related cycles, and a few weren't calculated. In rev-vdW-DF2 it grew the metal in 13 of 15 that did (7 if every adsorbate crowds every other, and 4 in RPBE), though two of those were only a Cu precursor's own decomposition. The count stayed at 13 until more of nitrogen's steps were added, which made it 14, but that came after these results had been seen, so the gain is no test. It grew the metal in just 2 of 12 more that had been set aside as poorer tests. It grew a conducting nitride in 2 of 10 that did, and only from 450 °C. Of 28 that gave an oxide, another nitride or nothing, it wrongly grew the conductor in 11 (4 with that crowding), and nothing in 14. With O₂ or O₃ as the only co-reactant, all 12 processes of Co, Cu, Ni and W really gave oxides, but it gave the metal in 7. It was off by a mean 122 K (23% of the absolute temperature; +89 K with its sign) in 11 lowest reported temperatures of growth, most of all on the nitrides, against 79 K for guessing their median. In 11 temperatures of decomposition, many only bounds and none on Cu or Ni, it was off by 264 K (51%; +264 K), or 135 K (26%; +84 K) with graphite, against 66 K. Those figures count as 650 °C the 2 that didn't grow below that, and the 7 that didn't decompose (1 with graphite)."], "members": [{"member": "Ir(100)", "note": "With shared crowding, 125 K. The precursor's own deposition leaves 125 K of rev-vdW-DF2's window if its carbon can also become graphite with no barrier. At 275 °C rev-vdW-DF2 favours solid C after Ir(EtCp)(cod), by 0.84 eV an atom; and IrO2 after O3, by 0.45 eV an atom. The model keeps such atoms on top, for another dose to remove, so a real film may be less pure, or that solid. The precursor's carbon has no sink in the model's main runs, so any that stays shuts the face, and limits the growth by assumption. A lack of deposition by the precursor alone, or a window's upper end, is therefore no sign that it's stable. In the other limit, if its carbon can also become graphite with no barrier, which may be too easy, the precursor alone first goes on depositing at 325 °C in rev-vdW-DF2. Only bare C atoms and chains become graphite, so any other fragments can jam the face, and delay that by over 100 K. IrO2 or IrO3 leaves as fast as its vapour pressure in the model allows at 325 to 650 °C in rev-vdW-DF2; 500 to 650 °C in r²SCAN+rVV10; 350 to 650 °C in optB88-vdW. That rate is an upper bound, and the pressure can be several powers of ten off, so any etching, onset or end of growth there is unsure. Up to 400 °C the film is etched as IrO3 in only some functionals (375 to 400 °C in rev-vdW-DF2; 400 °C in optB88-vdW; 50 to 400 °C in RPBE), so that may be their error. At 50 °C that gas's vapour pressure is about 1e-21 Pa in rev-vdW-DF2, 1e-30 Pa in r²SCAN+rVV10, 1e-22 Pa in optB88-vdW and 1e2 Pa in RPBE.", "rev-vdW-DF2": 175.0, "r²SCAN+rVV10": 175.0, "optB88-vdW": 175.0, "RPBE": 0.0}, {"member": "Ir(111)", "note": "With shared crowding, 0 K. The precursor's own deposition leaves 50 K of rev-vdW-DF2's window if its carbon can also become graphite with no barrier. At 350 °C rev-vdW-DF2 favours solid C after Ir(EtCp)(cod), by 0.72 eV an atom; and IrO2 after O3, by 0.95 eV an atom. The model keeps such atoms on top, for another dose to remove, so a real film may be less pure, or that solid. The precursor's carbon has no sink in the model's main runs, so any that stays shuts the face, and limits the growth by assumption. A lack of deposition by the precursor alone, or a window's upper end, is therefore no sign that it's stable. In the other limit, if its carbon can also become graphite with no barrier, which may be too easy, the precursor alone first goes on depositing at 350 °C in rev-vdW-DF2. Only bare C atoms and chains become graphite, so any other fragments can jam the face, and delay that by over 100 K. IrO2 or IrO3 leaves as fast as its vapour pressure in the model allows at 325 to 350 and 425 to 650 °C in rev-vdW-DF2; 500 to 650 °C in r²SCAN+rVV10; 350 to 650 °C in optB88-vdW. That rate is an upper bound, and the pressure can be several powers of ten off, so any etching, onset or end of growth there is unsure. At 275 °C in rev-vdW-DF2 the cycles don't settle, but swing, and their mean is given. Such swings need the model's uniform layer, and may not be real. Up to 400 °C the film is etched as IrO3 in only some functionals (400 °C in rev-vdW-DF2; 400 °C in optB88-vdW; 50 to 400 °C in RPBE), so that may be their error. At 50 °C that gas's vapour pressure is about 1e-21 Pa in rev-vdW-DF2, 1e-30 Pa in r²SCAN+rVV10, 1e-22 Pa in optB88-vdW and 1e2 Pa in RPBE.", "rev-vdW-DF2": 100.0, "r²SCAN+rVV10": 100.0, "optB88-vdW": 125.0, "RPBE": 0.0}, {"member": "Ir(211)", "note": "With shared crowding, 0 K. The precursor's own deposition leaves 50 K of rev-vdW-DF2's window if its carbon can also become graphite with no barrier. At 350 °C rev-vdW-DF2 favours solid C after Ir(EtCp)(cod), by 0.72 eV an atom; and IrO2 after O3, by 0.96 eV an atom. The model keeps such atoms on top, for another dose to remove, so a real film may be less pure, or that solid. In the model all sites are alike, and each fragment and top has the best place that was found, so on this face every site can act as the step's edge, and the terraces have no paths of their own. As the precursor lands, a ligand already lets go of much of its hold on the metal, so its binding includes that, and its first barriers aren't those of the whole molecule. Whether a search finds such a form is partly chance, and can make similar precursors' binding differ by over 2 eV. The precursor's carbon has no sink in the model's main runs, so any that stays shuts the face, and limits the growth by assumption. A lack of deposition by the precursor alone, or a window's upper end, is therefore no sign that it's stable. In the other limit, if its carbon can also become graphite with no barrier, which may be too easy, the precursor alone first goes on depositing at 375 °C in rev-vdW-DF2. Only bare C atoms and chains become graphite, so any other fragments can jam the face, and delay that by over 100 K. IrO2 or IrO3 leaves as fast as its vapour pressure in the model allows at 325 and 400 to 650 °C in rev-vdW-DF2; 500 to 650 °C in r²SCAN+rVV10; 325 to 650 °C in optB88-vdW; 75 °C in RPBE. That rate is an upper bound, and the pressure can be several powers of ten off, so any etching, onset or end of growth there is unsure. At 325 °C in r²SCAN+rVV10; 350 °C in optB88-vdW the cycles don't settle, but swing, and their mean is given. Such swings need the model's uniform layer, and may not be real. Up to 400 °C the film is etched as IrO3 in only some functionals (400 °C in rev-vdW-DF2; 400 °C in optB88-vdW; 50 to 400 °C in RPBE), so that may be their error. At 50 °C that gas's vapour pressure is about 1e-21 Pa in rev-vdW-DF2, 1e-30 Pa in r²SCAN+rVV10, 1e-22 Pa in optB88-vdW and 1e2 Pa in RPBE.", "rev-vdW-DF2": 75.0, "r²SCAN+rVV10": 75.0, "optB88-vdW": 50.0, "RPBE": 0.0}], "agreement": {"margin": 25.0, "all methods but RPBE": {"on_each_member's_sign": {"agree": 3, "disagree": 0}, "on_each_pair's_order": {"agree": 2, "disagree": 0, "too_close_to_tell": 1}}, "all methods": {"on_each_member's_sign": {"agree": 0, "disagree": 0, "too_close_to_tell": 3}, "on_each_pair's_order": {"agree": 0, "disagree": 0, "too_close_to_tell": 3}}, "r²SCAN+rVV10 against rev-vdW-DF2": {"on_each_member's_sign": {"agree": 3, "disagree": 0}, "on_each_pair's_order": {"agree": 2, "disagree": 0, "too_close_to_tell": 1}, "mean_difference": 0.0, "mean_absolute_difference_as_percent_of_the_mean_size": 0.0, "mean_absolute_difference_in_changes_between_members_as_percent_of_their_mean_size": 0.0}, "optB88-vdW against rev-vdW-DF2": {"on_each_member's_sign": {"agree": 3, "disagree": 0}, "on_each_pair's_order": {"agree": 2, "disagree": 0, "too_close_to_tell": 1}, "mean_difference": 0.0, "mean_absolute_difference_as_percent_of_the_mean_size": 14.3, "mean_absolute_difference_in_changes_between_members_as_percent_of_their_mean_size": 50.0}, "RPBE against rev-vdW-DF2": {"on_each_member's_sign": {"agree": 0, "disagree": 0, "too_close_to_tell": 3}, "on_each_pair's_order": {"agree": 0, "disagree": 0, "too_close_to_tell": 3}, "mean_difference": -117.0, "mean_absolute_difference_as_percent_of_the_mean_size": 100.0, "mean_absolute_difference_in_changes_between_members_as_percent_of_their_mean_size": 100.0}}}]}